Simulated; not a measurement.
{"material": "amorphous Si₆₃Sc₂₇Ti₁₀ oxynitride with 19% N", "family": "silicate, aluminate and oxynitride glasses", "design": {"Al": 0, "Mg": 0, "Sr": 0, "La": 0, "Y": 0, "Sc": 27, "Ta": 0, "Ti": 10, "nitrogen": 19}, "nominal_atomic_percent": {"Si": 23.31, "Sc": 9.99, "Ti": 3.7, "O": 51.03, "N": 11.97}, "method": "One small cell of this glass, which a learned potential quenched from the melt. r²SCAN in the DFT code relaxed the atoms without spin, in a cell whose volume the potential had set, and HSE06 was run on the result. A gap lies between a cell's highest filled and lowest empty levels at Γ, so tail and defect states count. The formation energy is from the elements' crystals and O₂ and N₂ molecules, with no correction. The quench is many orders of magnitude faster than any real melt's, and the glass has no hydrogen or pores, so a deposited film may be denser or lighter. This composition may crystallise, unmix or lose nitrogen when it is really melted.", "check_against_measurements": "None of these values has been checked against measurements.", "atoms_in_the_cell": {"N": 10, "O": 41, "Sc": 8, "Si": 19, "Ti": 3}, "shows_crystalline_order": false, "formation_energy_ev_per_atom": -2.703, "r2scan_gap_ev": 2.293, "hse06_gap_ev": 3.42, "relaxation": {"converged": true, "steps": 8, "energy_change_ev": -0.173, "largest_force_left_ev_per_angstrom": 0.037}, "structure_from_the_learned_potential": {"cubic_cell_side_angstrom": 10.197, "positions_angstrom": {"N": [[9.705, 9.457, 9.637], [8.971, 6.623, 0.025], [5.492, 5.422, 6.121], [0.358, 3.701, 6.253], [2.794, 7.811, 3.034], [7.551, 0.776, 0.552], [2.95, 6.897, 0.424], [0.582, 9.091, 4.264], [8.014, 5.431, 5.131], [10.067, 3.588, 2.755]], "O": [[0.228, 9.36, 6.962], [1.189, 0.919, 8.52], [3.073, 4.246, 6.831], [8.79, 1.09, 5.687], [6.083, 9.187, 9.34], [5.492, 9.502, 1.7], [4.445, 1.605, 4.442], [5.265, 7.693, 4.039], [4.125, 4.418, 10.08], [2.5, 3.116, 1.991], [1.088, 6.034, 8.861], [8.93, 5.183, 8.052], [0.158, 6.872, 6.008], [8.845, 1.683, 8.543], [8.435, 8.585, 5.537], [5.557, 2.33, 1.87], [1.961, 8.494, 8.766], [3.54, 1.418, 10.01], [10.145, 4.123, 10.196], [4.283, 5.515, 2.807], [6.161, 2.708, 9.499], [0.602, 7.998, 1.423], [6.183, 7.79, 7.105], [6.98, 0.004, 7.111], [3.286, 9.596, 4.921], [6.092, 6.474, 0.347], [1.473, 5.619, 2.337], [6.604, 10.072, 4.496], [6.343, 3.707, 4.103], [2.187, 1.884, 6.134], [3.556, 6.529, 7.922], [4.902, 2.086, 7.146], [7.377, 3.382, 6.588], [2.288, 3.907, 4.308], [7.694, 6.05, 2.395], [2.519, 0.195, 2.622], [7.846, 8.414, 1.087], [4.396, 9.777, 7.284], [10.074, 1.662, 0.753], [3.238, 6.374, 5.251], [7.946, 3.29, 1.279]], "Sc": [[2.149, 1.322, 1.057], [6.7, 7.132, 5.38], [4.903, 9.857, 3.521], [4.125, 2.808, 8.901], [8.145, 4.395, 3.291], [6.921, 1.999, 7.755], [4.494, 3.202, 3.243], [0.06, 1.672, 6.906]], "Si": [[9.61, 3.194, 1.199], [2.423, 6.958, 9.0], [1.921, 7.086, 1.784], [6.661, 4.389, 5.585], [2.12, 9.263, 3.77], [6.703, 2.272, 0.772], [9.056, 0.827, 9.9], [3.913, 6.811, 3.834], [5.798, 9.172, 7.746], [0.824, 9.567, 8.469], [9.508, 8.163, 0.486], [1.963, 3.504, 5.87], [7.54, 6.683, 0.964], [6.615, 9.545, 0.609], [7.74, 10.102, 5.595], [9.844, 5.466, 9.329], [3.913, 5.673, 6.569], [1.488, 4.077, 2.853], [10.132, 8.438, 5.6]], "Ti": [[3.842, 0.941, 6.065], [4.434, 5.792, 0.867], [9.508, 5.255, 6.326]]}}, "structure_relaxed_by_dft": {"cubic_cell_side_angstrom": 10.197, "positions_angstrom": {"N": [[9.715, 9.465, 9.644], [8.976, 6.613, 0.047], [5.471, 5.385, 6.126], [0.348, 3.687, 6.244], [2.818, 7.829, 3.025], [7.538, 0.789, 0.527], [2.926, 6.877, 0.418], [0.599, 9.076, 4.297], [8.015, 5.418, 5.162], [10.072, 3.605, 2.747]], "O": [[0.225, 9.374, 6.969], [1.203, 0.915, 8.524], [3.063, 4.241, 6.837], [8.803, 1.063, 5.677], [6.072, 9.2, 9.336], [5.494, 9.478, 1.694], [4.483, 1.603, 4.442], [5.262, 7.669, 4.093], [4.186, 4.465, 10.149], [2.518, 3.134, 1.982], [1.062, 6.025, 8.842], [8.889, 5.192, 8.057], [0.166, 6.85, 6.062], [8.851, 1.672, 8.52], [8.444, 8.548, 5.56], [5.553, 2.355, 1.847], [1.948, 8.48, 8.767], [3.501, 1.547, 9.94], [10.114, 4.112, 10.171], [4.283, 5.523, 2.813], [6.191, 2.749, 9.48], [0.605, 7.995, 1.415], [6.198, 7.746, 7.153], [6.981, 10.186, 7.11], [3.289, 9.639, 4.869], [6.088, 6.537, 0.33], [1.477, 5.625, 2.357], [6.619, 10.004, 4.524], [6.361, 3.712, 4.106], [2.197, 1.883, 6.125], [3.528, 6.514, 7.918], [4.897, 2.075, 7.154], [7.386, 3.336, 6.568], [2.309, 3.899, 4.304], [7.659, 6.03, 2.392], [2.423, 0.181, 2.537], [7.865, 8.416, 1.113], [4.396, 9.743, 7.243], [10.069, 1.677, 0.74], [3.208, 6.368, 5.253], [7.945, 3.296, 1.272]], "Sc": [[2.14, 1.37, 1.016], [6.706, 7.132, 5.417], [4.949, 9.801, 3.546], [4.171, 2.911, 8.875], [8.153, 4.42, 3.331], [6.914, 1.977, 7.743], [4.518, 3.198, 3.263], [0.059, 1.649, 6.889]], "Si": [[9.6, 3.203, 1.205], [2.401, 6.942, 8.998], [1.923, 7.088, 1.798], [6.662, 4.373, 5.603], [2.113, 9.288, 3.739], [6.704, 2.297, 0.757], [9.056, 0.836, 9.888], [3.902, 6.814, 3.849], [5.798, 9.15, 7.736], [0.825, 9.567, 8.462], [9.501, 8.164, 0.487], [1.957, 3.503, 5.862], [7.531, 6.687, 0.965], [6.616, 9.554, 0.61], [7.765, 10.064, 5.616], [9.822, 5.461, 9.325], [3.897, 5.668, 6.558], [1.502, 4.073, 2.846], [10.139, 8.414, 5.618]], "Ti": [[3.852, 0.941, 6.06], [4.45, 5.847, 0.897], [9.507, 5.255, 6.35]]}}, "run_times": ["a learned potential's quench at 7 K/ps in LAMMPS, 4 melts to a run, 4 runs (400 atoms): 3,738 to 4,375 s each on 4 vCPUs (AMD EPYC).", "a learned potential's quench of 6 small cells in LAMMPS (81 atoms): 361 s on 4 vCPUs (AMD EPYC).", "r²SCAN relaxation, 6 runs (79 to 81 atoms): 25 to 68 s each on 16 vCPUs (AMD EPYC, Intel Xeon).", "r²SCAN single point, 6 runs (79 to 81 atoms): 6 to 19 s each on 16 vCPUs (AMD EPYC, Intel Xeon).", "HSE06 single point, 6 runs (79 to 81 atoms): 13 to 21 s each on 16 vCPUs (AMD EPYC)."]}